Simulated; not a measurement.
{"material": "I4/mmm Rb₂HgO₂(001) on P2₁/c Ca₃WO₆(001)", "family": "junctions of semiconductors and insulators", "design": {"substrate": "Ca3WO6", "film": "Rb2HgO2", "fit": 1}, "method": "One abrupt interface between two stoichiometric slabs in vacuum, at 0 K, with the film strained to the substrate. Indices are on the axes of each space group's standard setting. Each crystal was relaxed beforehand in r²SCAN+rVV10 in VASP. The learned potential PET-MAD ranked its faces and endings, and with D3 chose the arrangement, and but for magnetic metals and some other magnets set the film's thinning and inner displacements and each slab's far face, which DFT holds as they are. r²SCAN+rVV10 in our DFT code (PAW, 480 eV, dipole correction) relaxed up to 6 Å on each side of the interface, and the same atoms of each slab alone, for up to three pairs of endings. The values are those of the pair with the highest work of separation less the cost of its two cuts, which is the potential's less what the bare slabs gain in DFT. Band edges are those of the unstrained bulk crystals in HSE06, plus any spin–orbit shift from r²SCAN in VASP, lined up by the atoms' potentials in each slab's middle, and followed to the interface along any field there.", "check_against_measurements": {"summary": "The valence offsets were compared with published measurements on 103 pairs, whatever face was measured, and the conduction offsets on 40, many of them derived from measured gaps. They were 0.91 and 0.93 eV off (root mean square). Half of the valence offsets were within 0.38 eV, but 19 missed by over 1 eV, and the worst by 3.9 eV. Sorted afterwards, those with a face that is said to be made neutral by a partly filled plane, or with a warning of a field, did no better than predicting no change, and those with a gap of over 6 eV were about 1.2 eV off. The work and the dipole are unchecked. About a fifth of the library was added after this comparison: most of its magnets, ordered alloys and semimetals, every crystal of over 24 atoms, and those with Pr, Nd or a noble gas.", "properties": {"valence offset": {"bar": "missed, with a mean error in a change of 0.92 eV, against a bar of 0.35 and 1.76 for predicting no change", "least_change_taken_as_resolved": "0.95 eV"}, "conduction offset": {"bar": "missed, with a mean error in a change of 0.70 eV, against a bar of 0.35 and 1.42 for predicting no change", "least_change_taken_as_resolved": "0.95 eV"}}}, "known_limit": "Our DFT code often warns that a k-mesh, which is shifted off Γ, lacks the crystal's symmetry. For 107 bulk crystals with that warning, the HSE06 gaps were within 0.1 eV of VASP's. Its effect on the slabs is untested.", "warnings": ["Nothing tests how far the two crystals would react in time, or whether this interface could be grown. Other faces, endings or oxygen contents can give very different values."], "substrate": {"formula": "Ca3WO6", "space_group": "P2_1/c", "lattice_lengths_A": [5.518, 5.811, 9.664], "face": "(001)", "cells_in_the_ending": 1, "outer_planes_before_relaxing": "O₂, CaW at 0.6 Å, O₂ at 1.1 Å, Ca₂O at 2.5 Å", "on_the_relaxed_bare_face": "each element's outermost atom lies at a depth of 0.0 Å for O, 0.6 Å for Ca and 1.0 Å for W", "hse06_gap_eV": 4.62, "r2scan_rvv10_gap_without_spin_orbit_coupling_eV": 3.63, "spin_orbit_coupling_included": true, "bare_ionisation_energy_eV": 6.99, "bare_electron_affinity_eV": 2.37}, "film": {"formula": "Rb2HgO2", "space_group": "I4/mmm", "lattice_lengths_A": [4.087, 4.087, 14.263], "face": "(001)", "cells_in_the_ending": 1, "outer_planes_before_relaxing": "Rb, O at 0.4 Å, Hg at 2.4 Å", "on_the_relaxed_bare_face": "each element's outermost atom lies at a depth of 0.0 Å for Rb, 0.5 Å for O and 2.5 Å for Hg", "note": "The lattice lengths are the unstrained crystal's, and the bare levels the strained film's.", "hse06_gap_eV": 3.39, "r2scan_rvv10_gap_without_spin_orbit_coupling_eV": 2.46, "spin_orbit_coupling_included": true, "bare_ionisation_energy_eV": 3.43, "bare_electron_affinity_eV": 0.04}, "fit": "2 cells of Rb₂HgO₂(001) on 1 of Ca₃WO₆(001), with [110] along [100], in 32.1 Å² and 80 atoms; the film is strained by +0.5% and −4.5% in the plane and +1.5% along its normal", "values": {"valence_offset_eV": -0.39, "conduction_offset_eV": -1.61, "work_of_separation_J_per_m2": 0.97, "shortest_distance_across_A": 2.33, "interface_dipole_eV": -3.95, "alignment": "staggered (type II), with the lower conduction edge in Rb₂HgO₂ and the higher valence edge in Ca₃WO₆"}, "standard_errors": {}, "definitions": {"valence_offset_eV": "The film's valence edge less the substrate's.", "conduction_offset_eV": "The film's conduction edge less the substrate's.", "work_of_separation_J_per_m2": "The energy to part the interface into two relaxed slabs, with the film still strained.", "shortest_distance_across_A": "The shortest distance between an atom of the substrate and one of the film.", "interface_dipole_eV": "How far joining raises the film's levels against the substrate's, from where a common vacuum level puts them."}, "search": ["the learned potential PET-MAD, with D3's dispersion, relaxed 32 placings of 2 pairs of endings, and has a work of separation of 1.02 J/m² for this one", "Ca₃WO₆ ends, before relaxing and in one cell of its face, in O₂, CaW at 0.6 Å, O₂ at 1.1 Å, Ca₂O at 2.5 Å", "Rb₂HgO₂ ends, before relaxing and in one cell of its face, in Rb, O at 0.4 Å, Hg at 2.4 Å"], "other_endings": ["in the same DFT with Ca₃WO₆ ending in Ca₂O, O at 0.4 Å, O₂ at 1.7 Å, CaW at 2.2 Å, which ranks 0.10 J/m² behind: valence offset −0.22 eV, conduction offset −1.44 eV, dipole −2.91 eV and work of separation 0.88 J/m², with a bare ionisation energy of 6.13 eV for Ca₃WO₆ and O–Ca nearest across (its joined cell's furthest atom, of Rb, moved 0.52 Å)"], "bonding": "shortest distance across 2.33 Å (O–W, the film's atom first); contacts within 1.17 times their covalent radii and 0.7 Å of both atoms' shortest: O–W 3.1 per nm² at 2.33 Å, O–Ca 3.1 per nm² at 2.37 Å, Rb–O 18.7 per nm² at 2.58–3.00 Å", "structure": {"cell_A": [[5.518, 0.0, 0.0], [0.0, 5.811, 0.0], [0.0, 0.0, 53.76]], "symbols": "O Ca Ca O O O Ca W O O O Ca Ca O O O Ca W O O O Ca Ca O O O Ca W O O O Ca Ca O O O Ca W O O O Ca Ca O O O Ca W O O Rb O Hg O Rb Rb O Hg O Rb Rb O Hg O Rb Rb O Hg O Rb Rb O Hg O Rb Rb O Hg O Rb", "substrate_atoms": 50, "positions_from_the_learned_potential_A": [[0.67, 5.48, 7.2], [2.68, 0.31, 7.54], [0.25, 3.37, 7.57], [2.39, 2.6, 7.53], [3.77, 4.55, 8.82], [4.56, 1.98, 9.0], [0.07, 0.02, 9.33], [2.93, 2.91, 9.33], [1.3, 3.88, 9.71], [2.03, 1.23, 9.81], [3.48, 3.2, 11.15], [0.18, 2.56, 11.28], [2.76, 5.46, 11.38], [4.96, 0.32, 11.54], [0.99, 4.21, 12.76], [1.65, 1.02, 12.92], [2.83, 2.91, 13.32], [0.07, 0.0, 13.32], [4.02, 4.8, 13.73], [4.67, 1.6, 13.89], [0.7, 5.5, 15.12], [2.91, 0.35, 15.27], [5.49, 3.25, 15.36], [2.18, 2.59, 15.51], [3.73, 4.51, 16.74], [4.38, 1.89, 16.9], [0.05, 0.0, 17.31], [2.81, 2.91, 17.31], [1.24, 3.92, 17.71], [1.89, 1.3, 17.87], [3.44, 3.22, 19.1], [0.13, 2.56, 19.25], [2.7, 5.46, 19.35], [4.91, 0.31, 19.49], [0.95, 4.21, 20.72], [1.59, 1.01, 20.87], [2.81, 2.88, 21.24], [0.02, 5.81, 21.32], [3.96, 4.8, 21.71], [4.64, 1.61, 21.85], [0.62, 5.51, 23.1], [2.85, 0.28, 23.34], [5.43, 3.23, 23.39], [2.23, 2.66, 23.37], [3.79, 4.41, 24.85], [4.29, 1.82, 24.93], [5.51, 5.79, 25.42], [2.68, 2.85, 25.16], [1.21, 3.93, 25.43], [1.79, 1.25, 25.45], [0.02, 2.75, 46.56], [0.02, 5.65, 46.0], [0.01, 5.65, 44.04], [0.01, 5.65, 42.07], [0.01, 2.75, 41.6], [0.01, 5.65, 39.26], [0.01, 2.74, 38.8], [0.01, 2.74, 36.82], [0.01, 2.74, 34.83], [0.01, 5.65, 34.37], [0.01, 2.75, 32.03], [0.01, 5.64, 31.68], [5.52, 5.65, 29.72], [5.51, 5.66, 27.77], [0.07, 2.71, 27.4], [2.78, 5.66, 46.56], [2.78, 2.75, 46.0], [2.77, 2.75, 44.04], [2.77, 2.74, 42.07], [2.77, 5.65, 41.6], [2.77, 2.75, 39.26], [2.77, 5.65, 38.8], [2.77, 5.65, 36.82], [2.77, 5.65, 34.83], [2.77, 2.75, 34.37], [2.77, 5.65, 32.03], [2.77, 2.73, 31.28], [2.84, 2.79, 29.32], [2.92, 2.87, 27.33], [2.77, 5.65, 27.37]], "relaxed_positions_A": [[0.67, 5.48, 7.2], [2.68, 0.31, 7.54], [0.25, 3.37, 7.57], [2.39, 2.6, 7.53], [3.77, 4.55, 8.82], [4.56, 1.98, 9.0], [0.07, 0.02, 9.33], [2.93, 2.91, 9.33], [1.3, 3.88, 9.71], [2.03, 1.23, 9.81], [3.48, 3.2, 11.15], [0.18, 2.56, 11.28], [2.76, 5.46, 11.38], [4.96, 0.32, 11.54], [0.99, 4.21, 12.76], [1.65, 1.02, 12.92], [2.83, 2.91, 13.32], [0.07, 0.0, 13.32], [4.02, 4.8, 13.73], [4.67, 1.6, 13.89], [0.7, 5.5, 15.12], [2.91, 0.35, 15.27], [5.49, 3.25, 15.36], [2.18, 2.59, 15.51], [3.73, 4.51, 16.74], [4.38, 1.89, 16.9], [0.05, 0.0, 17.31], [2.81, 2.91, 17.31], [1.24, 3.92, 17.71], [1.89, 1.3, 17.87], [3.44, 3.22, 19.1], [0.13, 2.56, 19.25], [2.7, 5.46, 19.35], [4.91, 0.31, 19.49], [0.95, 4.21, 20.72], [1.59, 1.0, 20.89], [2.81, 2.88, 21.22], [0.02, 5.8, 21.31], [3.97, 4.78, 21.72], [4.62, 1.6, 21.87], [0.62, 5.51, 23.11], [2.85, 0.27, 23.31], [5.41, 3.25, 23.37], [2.21, 2.67, 23.35], [3.78, 4.41, 24.85], [4.29, 1.84, 24.93], [5.5, 5.8, 25.42], [2.66, 2.85, 25.11], [1.22, 3.94, 25.46], [1.79, 1.26, 25.47], [0.02, 2.75, 46.55], [0.02, 5.65, 46.0], [0.01, 5.65, 44.03], [0.01, 5.65, 42.06], [0.01, 2.74, 41.6], [0.01, 5.65, 39.26], [0.01, 2.74, 38.8], [0.01, 2.74, 36.81], [0.01, 2.74, 34.83], [0.01, 5.65, 34.36], [0.01, 2.74, 32.02], [0.01, 5.64, 31.68], [5.51, 5.65, 29.72], [5.51, 5.67, 27.78], [0.07, 2.72, 27.41], [2.78, 5.66, 46.55], [2.78, 2.75, 46.0], [2.77, 2.74, 44.03], [2.77, 2.74, 42.06], [2.77, 5.65, 41.6], [2.77, 2.74, 39.26], [2.77, 5.65, 38.8], [2.77, 5.65, 36.81], [2.77, 5.65, 34.83], [2.77, 2.74, 34.36], [2.77, 5.65, 32.02], [2.77, 2.73, 31.38], [2.83, 2.79, 29.41], [2.91, 2.86, 27.43], [2.77, 5.65, 27.38]], "largest_force_eV_per_A": 0.064}, "run_times": ["structure search with the learned potential PET-MAD and D3 (80 atoms): 195 s on 16 vCPUs (AMD EPYC).", "r²SCAN+rVV10 potentials and edges of a bulk crystal in our DFT code, 2 runs (5 to 20 atoms): 5 to 10 s each on 16 vCPUs (AMD EPYC, Intel Xeon).", "HSE06 band edges of a bulk crystal in our DFT code (20 atoms): 14 s on 60 vCPUs (Intel Xeon).", "HSE06 band edges of a bulk crystal in our DFT code (5 atoms): 8 s on 16 vCPUs (AMD EPYC).", "r²SCAN+rVV10 relaxation of a slab in our DFT code, 5 runs (30 to 80 atoms): 35 to 921 s each on 16 vCPUs (AMD EPYC, Intel Xeon).", "r²SCAN+rVV10 single point of a slab in our DFT code, 5 runs (30 to 80 atoms): 21 to 80 s each on 16 vCPUs (AMD EPYC, Intel Xeon)."]}